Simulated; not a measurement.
{"formula": "La2GaSbO7", "space_group": "Imma", "property": "orbital make-up of the electronic states", "method": {"name": "r²SCAN, with Löwdin's projections of the states", "program": "our DFT code", "known_error": "In our tests on 61 crystals, our DFT code and VASP agreed within 0.05 eV on a centre and 1 point on a share nine times in ten, but another choice of orbitals often changes a share by 10 to 60% of itself, and typically moves a centre by 0.1 eV, or by 0.3 for an early metal's d and 0.7 for a metal's p."}, "notes": ["Our DFT code projects the states on free atoms' orbitals, made orthogonal by Löwdin's method, and our own script averages over energy, so counts and shares are approximate.", "A shell's centre is the mean energy of the middle 80% of its filled states, over all its element's atoms, and its marks are the means around their 10% and 90% points. Its count includes its share of the bonds, so a formally empty shell has one too.", "What a shell has below the lowest energy that is counted, as in the 2s bands of N, O and F, is left out, so its count can be short.", "Energies are from the valence-band top, and states are counted down to −12 eV, or −17 for Ga 4s and Sb 5s. A shell may have gaps between its marks, so its centre is a mean and needn't be a level. Weight in a distant band can pull a mark far out, and the centre too.", "The shares of the highest filled and the lowest empty state are means over any states that are degenerate with them. Those within 0.3 eV can differ, since a flatter band nearby can outweigh that state.", "The rest of the states lies in shells that aren't named, such as most elements' outer s, or in no orbital, as between the atoms. Most metals' empty p shells aren't projected on, so their neighbours' counts and shares take in part of that weight.", "The d shell of La is wide enough to take in part of the neighbours' states, so its weight in the filled states can be too high.", "The f shell of La is empty in the free atom, so its count is mixed in from other states, and its weight in the filled states depends much on the projection.", "These states are calculated without spin–orbit coupling, which would split Sb 5p.", "The remaining notes are on the crystal's structure and ground state.", "The gap in r²SCAN is typically 20 to 30% too narrow, by our tests."], "values": {"filled_shells": {"La 5d": {"electrons_per_atom": 1.1, "centre_eV": -2.66, "lower_mark_eV": -4.3, "upper_mark_eV": -1.0}, "La 4f": {"electrons_per_atom": 0.2, "centre_eV": -1.82, "lower_mark_eV": -3.7, "upper_mark_eV": -0.5}, "Ga 4s": {"electrons_per_atom": 0.6, "centre_eV": -5.16, "lower_mark_eV": -8.6, "upper_mark_eV": -2.7}, "Ga 4p": {"electrons_per_atom": 0.8, "centre_eV": -3.12, "lower_mark_eV": -5.0, "upper_mark_eV": -1.4}, "Sb 5s": {"electrons_per_atom": 0.7, "centre_eV": -8.03, "lower_mark_eV": -9.6, "upper_mark_eV": -5.1}, "Sb 5p": {"electrons_per_atom": 1.1, "centre_eV": -4.68, "lower_mark_eV": -6.4, "upper_mark_eV": -2.8}, "O 2p": {"electrons_per_atom": 4.9, "centre_eV": -2.22, "lower_mark_eV": -4.9, "upper_mark_eV": -0.6}}, "shares_within_0.3_eV_of_the_valence_band_top_percent": {"O 2p": 92, "La 4f": 2, "La 5d": 2, "the rest": 3}, "shares_within_0.3_eV_of_the_conduction_band_bottom_percent": {"Sb 5s": 26, "O 2p": 26, "Ga 4s": 11, "La 5d": 2, "the rest": 34}, "shares_of_the_highest_filled_state_percent": {"O 2p": 94, "La 4f": 3, "the rest": 2}, "shares_of_the_lowest_empty_state_percent": {"Sb 5s": 25, "O 2p": 23, "Ga 4s": 12, "La 5d": 2, "the rest": 38}}, "structure": {"cell": {"a": 7.402, "b": 7.509, "c": 10.539}, "sites": [["La", "4a", 0, 0, 0], ["La", "4c", 0.25, 0.25, 0.25], ["Ga", "4d", 0.25, 0.25, 0.75], ["Sb", "4b", 0, 0, 0.5], ["O", "4e", 0, 0.25, 0.1258], ["O", "4e", 0, 0.25, 0.4267], ["O", "4e", 0, 0.25, 0.8265], ["O", "16j", 0.1969, 0.045, 0.6244]], "relaxed_in": "r²SCAN", "starting_structure": "a guess, made by putting other elements into another crystal's structure, and relaxing or resizing it with learned potentials"}, "ground_state": {"method": "r²SCAN", "program": "our DFT code", "energy_above_hull_meV_per_atom": 22, "magnetic_order": "none"}, "run_times": {"this_property": ["Our DFT code, r²SCAN single point with density of states (22 atoms, 5×5×5 k-mesh, 11×11×11 k-mesh for the density of states): 59 s on 16 vCPUs (AMD EPYC)."]}}